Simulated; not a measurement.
{"property": "segregation of a dopant, solute or vacancy to a planar fault", "host": "RuAl", "host_structure": "B2", "fault": "antiphase boundary on (1 1 0), with a shift of 1/2[1 -1 1]", "guest": "Zr on a site of Ru", "series": ["Guests on sites of Ru at the antiphase boundary on (1 1 0), with a shift of 1/2[1 -1 1] in B2 RuAl"], "definition": "A segregation energy is that of the cell with the guest at a site, less that with it at the reference, 11.6 Å from the fault's middle. A negative one means that the fault binds the guest. As the clean fault relaxed, its two sides moved 0.6 Å sideways from the ideal structure's.", "method": "r²SCAN, with plane waves and PAW, in a fixed periodic cell of 132 sites, in which the faults lie 23 Å apart and the guest 8.4 Å from its images. The learned potential PET-MAD, which knows no charge, relaxed 15 starts, with the guest or its neighbours pushed off each site. r²SCAN relaxed every atom, from each ideal site, keeping each start's symmetry. The plane waves faded out smoothly about a cutoff of 450 eV, with Gaussian smearing of 0.2 eV, and energies are taken to zero width. It was relaxed on 3×3×1 k-points, and its energy is on 9×8×2. The DFT code's search for lower electronic states ran on each final structure, on the coarser mesh, and included magnetic ones. PBEsol and RPBE repeated the main sites as single points on r²SCAN's structures, at 360 and 360 eV. The structures were scaled by 0.998 for PBEsol and 1.013 for RPBE, which brings the pure host to that functional's own volume. There is no spin–orbit coupling, and no vibration or temperature. Neighbours are listed out to 3.15 Å, or to 1.22 times the nearest one's distance if that is more.", "known_errors": "These segregation energies haven't been checked against measurements. Wider or longer cells, or denser k-meshes, moved the energies of ten substitutional solutes in nonmagnetic elemental metals by 0.005 eV (5%) on average, and at most by 0.02. Larger cells weren't tried in compounds. A search with three times the starts and no symmetry changed one of 13 cases drawn at random, none of them an interstitial, by over 0.01 eV. That was Ni in TiN, by 0.06, which can leave its site in several directions. A metal's expansion is an estimate, corrected by the finer mesh's stress and a guessed stiffness, and can differ by 0.05 Å from its relaxed structure's.", "segregation_energy_on_the_site_nearest_the_fault's_middle_eV": {"r2SCAN": 0.122, "PBEsol": 0.023, "RPBE": 0.03}, "agreement": "The methods agree on the sign. They span 0.099, or 170% of their mean size.", "lowest_site_near_the_fault": {"height_ang": -5.28, "segregation_energy_eV": {"r2SCAN": -0.024, "PBEsol": -0.036, "RPBE": -0.028}}, "sites": [{"height_ang": -0.97, "segregation_energy_eV": {"r2SCAN": 0.122, "PBEsol": 0.023, "RPBE": 0.03}, "r2SCAN": {"without_the_guest": {"neighbours_ang": "2 Al at 2.578, 2 Al at 2.598, 2 Ru at 2.627, 2 Al at 2.670, 1 Al at 2.761, 2 Ru at 2.983, 1 Ru at 3.026, 1 Ru at 3.058"}, "neighbours_ang": "2 Ru at 2.692, 2 Al at 2.734, 1 Ru at 2.778, 3 Al at 2.815, 1 Al at 2.819, 1 Al at 2.921, 1 Ru at 2.971, 1 Ru at 2.979, 1 Ru at 3.013", "move_off_the_site_ang": 0.08, "segregation_on_the_coarser_mesh_eV": 0.135}}, {"height_ang": -3.16, "segregation_energy_eV": {"r2SCAN": 0.305, "PBEsol": 0.262, "RPBE": 0.267}, "r2SCAN": {"without_the_guest": {"neighbours_ang": "2 Al at 2.525, 4 Al at 2.583, 2 Al at 2.588, 3 Ru at 2.983, 1 Ru at 2.998, 1 Ru at 3.026, 1 Ru at 3.058"}, "neighbours_ang": "2 Al at 2.776, 2 Al at 2.780, 2 Al at 2.788, 1 Ru at 2.804, 2 Al at 2.809, 1 Ru at 2.809, 1 Ru at 2.842, 1 Ru at 2.847, 1 Ru at 3.005, 1 Ru at 3.058", "move_off_the_site_ang": 0.07, "segregation_on_the_coarser_mesh_eV": 0.337}}, {"height_ang": -5.28, "segregation_energy_eV": {"r2SCAN": -0.024, "PBEsol": -0.036, "RPBE": -0.028}, "r2SCAN": {"without_the_guest": {"neighbours_ang": "2 Al at 2.574, 4 Al at 2.580, 2 Al at 2.585, 3 Ru at 2.982, 2 Ru at 2.986, 1 Ru at 2.998"}, "neighbours_ang": "4 Al at 2.791, 4 Al at 2.805, 2 Ru at 2.828, 1 Ru at 2.846, 1 Ru at 2.853, 1 Ru at 2.890, 1 Ru at 2.903", "move_off_the_site_ang": 0.02, "segregation_on_the_coarser_mesh_eV": -0.033}}, {"height_ang": -9.5, "segregation_energy_eV": {"r2SCAN": -0.02}, "r2SCAN": {"without_the_guest": {"neighbours_ang": "8 Al at 2.584, 5 Ru at 2.982, 1 Ru at 2.985"}, "neighbours_ang": "4 Al at 2.793, 3 Al at 2.809, 1 Al at 2.812, 1 Ru at 2.822, 1 Ru at 2.827, 1 Ru at 2.861, 3 Ru at 2.870", "move_off_the_site_ang": 0.0, "bader_charge_e": 1.33, "segregation_on_the_coarser_mesh_eV": -0.042}}, {"height_ang": -11.61, "role": "the reference", "stands_at_eV": 0.0, "r2SCAN": {"without_the_guest": {"neighbours_ang": "8 Al at 2.583, 6 Ru at 2.983"}, "neighbours_ang": "4 Al at 2.791, 4 Al at 2.808, 2 Ru at 2.830, 2 Ru at 2.866, 2 Ru at 2.871", "move_off_the_site_ang": 0.0, "bader_charge_e": 1.33}}], "relaxation_volume_at_the_reference_from_the_cell's_pressure_r2SCAN_ang3": 10.7, "clean_fault_r2SCAN": {"energy_mJ_per_m2": 610, "expansion_along_the_normal_ang": 0.17, "volume_for_each_site_ang3": 13.37}, "perfect_crystal_r2SCAN": {"space_group": "Pm-3m (221)", "unstrained_cell_to_which_the_indices_refer": {"a_ang": 2.983, "b_ang": 2.983, "c_ang": 2.983, "alpha": 90.0, "beta": 90.0, "gamma": 90.0}, "bulk_modulus_at_fixed_shape_and_sites_GPa": 220}, "structures_r2SCAN": {"about": "The atoms are those nearest the guest, in Å from it, with z along the fault's normal.", "cell_ang": [[0.0, 8.438, 0.0], [-8.95, 0.0, 0.0], [-1.492, 0.559, 23.374]], "at_a_height_of_-0.97_ang": ["Zr 0.000 0.000 0.000", "Ru 1.527 0.467 2.166", "Ru -1.531 0.464 2.166", "Al -1.635 2.189 -0.040", "Al 1.641 2.188 -0.039", "Ru 0.003 1.935 -1.994", "Al -1.599 -0.126 -2.311", "Al 1.604 -0.127 -2.310", "Al -1.615 -2.301 -0.145", "Al 1.623 -2.300 -0.143", "Al -0.001 -1.666 2.400", "Ru -2.970 -0.101 -0.018", "Ru 2.978 -0.099 -0.014", "Ru 0.002 -2.176 -2.084", "Al -0.002 2.523 2.281", "Al 2.972 -1.658 2.292", "Al -2.979 -1.655 2.291", "Ru 0.004 4.159 0.043", "Ru -2.980 2.009 -2.162", "Ru 2.984 2.009 -2.161", "Ru 0.003 -0.096 -4.270", "Ru -2.998 -2.237 -2.201", "Ru 3.005 -2.235 -2.199", "Al -0.003 0.481 4.339", "Ru 1.481 -3.758 2.152", "Ru -1.482 -3.756 2.154", "Al 3.001 2.581 2.327", "Al -3.005 2.578 2.327"], "at_the_reference": ["Zr 0.000 0.000 0.000", "Al -1.610 2.280 -0.001", "Al -1.610 -2.280 0.000", "Al 1.610 2.280 0.000", "Al 1.610 -2.280 0.001", "Al -1.607 -0.003 2.301", "Al 1.607 0.003 -2.301", "Al -1.610 0.002 -2.302", "Al 1.610 -0.002 2.302", "Ru 2.830 0.000 0.002", "Ru -2.830 0.000 -0.002", "Ru -0.003 -2.021 -2.032", "Ru 0.003 2.021 2.032", "Ru -0.003 2.028 -2.032", "Ru 0.003 -2.028 2.032", "Ru 0.000 -4.219 0.000", "Ru -2.989 2.109 2.122", "Ru 2.989 -2.109 -2.122", "Ru -2.990 -2.115 2.122", "Ru 2.990 2.115 -2.122", "Ru 2.995 2.108 2.123", "Ru -2.995 -2.108 -2.123", "Ru -2.994 2.116 -2.124", "Ru 2.994 -2.116 2.124", "Ru -0.003 0.001 -4.254", "Ru 0.003 -0.001 4.254"]}, "run_times": ["r²SCAN relaxation of the perfect crystal, in the DFT code (2 atoms): 15 s on 8 vCPUs (AMD EPYC).", "a search of a boundary's structures on the learned potential PET-MAD (22 atoms): 35 s on 16 vCPUs (Intel Xeon).", "r²SCAN relaxation of a fault, with single points of it and of the perfect crystal, in the DFT code (22 atoms): 581 s on 16 vCPUs (AMD EPYC).", "a search of a guest's sites and forms on the learned potential PET-MAD (132 atoms): 53 s on 16 vCPUs (AMD EPYC).", "r²SCAN runs of the wide cell without a guest, in the DFT code, 2 runs (132 atoms): 311 to 456 s each on 16 vCPUs (AMD EPYC).", "r²SCAN relaxation and single point of a guest at one site, in the DFT code, 5 runs (132 atoms): 1,003 to 1,361 s each on 16 vCPUs (AMD EPYC, Intel Xeon).", "PBEsol search for the perfect crystal's volume, in the DFT code (2 atoms): 6 s on 8 vCPUs (AMD EPYC).", "PBEsol single points on r²SCAN's structures, in the DFT code, 4 runs (132 atoms): 561 to 623 s each on 16 vCPUs (AMD EPYC, Intel Xeon).", "RPBE search for the perfect crystal's volume, in the DFT code (2 atoms): 9 s on 8 vCPUs (AMD EPYC).", "RPBE single points on r²SCAN's structures, in the DFT code, 4 runs (132 atoms): 436 to 754 s each on 16 vCPUs (AMD EPYC, Intel Xeon)."]}